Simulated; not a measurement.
{"material": "P6₃mc CdSe(11-20) on I4/mmm CsAuCl₃(001)", "family": "junctions of semiconductors and insulators", "design": {"substrate": "CsAuCl3", "film": "CdSe", "fit": 1}, "method": "One abrupt interface between two stoichiometric slabs in vacuum, at 0 K, with the film strained to the substrate. Indices are on the axes of each space group's standard setting. Each crystal was relaxed beforehand in r²SCAN+rVV10 in VASP. The learned potential PET-MAD ranked its faces and endings, and with D3 chose the arrangement, and but for magnetic metals and some other magnets set the film's thinning and inner displacements and each slab's far face, which DFT holds as they are. r²SCAN+rVV10 in our DFT code (PAW, 480 eV, dipole correction) relaxed up to 6 Å on each side of the interface, and the same atoms of each slab alone, for up to three pairs of endings. The values are those of the pair with the highest work of separation less the cost of its two cuts, which is the potential's less what the bare slabs gain in DFT. Band edges are those of the unstrained bulk crystals in HSE06, plus any spin–orbit shift from r²SCAN in VASP, lined up by the atoms' potentials in each slab's middle, and followed to the interface along any field there.", "check_against_measurements": {"summary": "The valence offsets were compared with published measurements on 103 pairs, whatever face was measured, and the conduction offsets on 40, many of them derived from measured gaps. They were 0.91 and 0.93 eV off (root mean square). Half of the valence offsets were within 0.38 eV, but 19 missed by over 1 eV, and the worst by 3.9 eV. Sorted afterwards, those with a face that is said to be made neutral by a partly filled plane, or with a warning of a field, did no better than predicting no change, and those with a gap of over 6 eV were about 1.2 eV off. The work and the dipole are unchecked. About a fifth of the library was added after this comparison: most of its magnets, ordered alloys and semimetals, every crystal of over 24 atoms, and those with Pr, Nd or a noble gas.", "properties": {"valence offset": {"bar": "missed, with a mean error in a change of 0.92 eV, against a bar of 0.35 and 1.76 for predicting no change", "least_change_taken_as_resolved": "0.95 eV"}, "conduction offset": {"bar": "missed, with a mean error in a change of 0.70 eV, against a bar of 0.35 and 1.42 for predicting no change", "least_change_taken_as_resolved": "0.95 eV"}}}, "known_limit": "Our DFT code often warns that a k-mesh, which is shifted off Γ, lacks the crystal's symmetry. For 107 bulk crystals with that warning, the HSE06 gaps were within 0.1 eV of VASP's. Its effect on the slabs is untested.", "warnings": ["Nothing tests how far the two crystals would react in time, or whether this interface could be grown. Other faces, endings or oxygen contents can give very different values."], "caution": "Some of these results are doubtful; see the notes after them.", "substrate": {"formula": "CsAuCl3", "space_group": "I4/mmm", "lattice_lengths_A": [7.327, 7.327, 10.779], "face": "(001)", "cells_in_the_ending": 1, "outer_planes_before_relaxing": "Cs, Cl at 0.4 Å, Au₂Cl₄ at 2.7 Å (the cut goes through a plane of Cs₂, and leaves it partly filled, with Cs)", "on_the_relaxed_bare_face": "each element's outermost atom lies at a depth of 0.0 Å for Cl, 0.2 Å for Cs and 2.3 Å for Au", "hse06_gap_eV": 0.84, "r2scan_rvv10_gap_without_spin_orbit_coupling_eV": 0.47, "spin_orbit_coupling_included": true, "bare_ionisation_energy_eV": 5.01, "bare_electron_affinity_eV": 4.17}, "film": {"formula": "CdSe", "space_group": "P6_3mc", "lattice_lengths_A": [4.328, 4.328, 7.049], "face": "(11-20)", "cells_in_the_ending": 1, "outer_planes_before_relaxing": "Cd₂Se₂, Cd₂Se₂ at 2.2 Å", "on_the_relaxed_bare_face": "each element's outermost atom lies at a depth of 0.0 Å for Se and 0.7 Å for Cd", "note": "The lattice lengths are the unstrained crystal's, and the bare levels the strained film's.", "hse06_gap_eV": 1.46, "r2scan_rvv10_gap_without_spin_orbit_coupling_eV": 1.08, "spin_orbit_coupling_included": true, "bare_ionisation_energy_eV": 6.14, "bare_electron_affinity_eV": 4.69}, "fit": "1 cell of CdSe(11-20) on 1 of CsAuCl₃(001), with [0001] along [100], in 53.7 Å² and 94 atoms; the film is strained by +3.9% and −2.3% in the plane and −0.5% along its normal", "values": {"valence_offset_eV": -0.07, "conduction_offset_eV": 0.55, "work_of_separation_J_per_m2": 0.25, "shortest_distance_across_A": 2.78, "interface_dipole_eV": 1.06, "alignment": "between types I and II, as the two valence edges are nearly level"}, "standard_errors": {}, "definitions": {"valence_offset_eV": "The film's valence edge less the substrate's.", "conduction_offset_eV": "The film's conduction edge less the substrate's.", "work_of_separation_J_per_m2": "The energy to part the interface into two relaxed slabs, with the film still strained.", "shortest_distance_across_A": "The shortest distance between an atom of the substrate and one of the film.", "interface_dipole_eV": "How far joining raises the film's levels against the substrate's, from where a common vacuum level puts them."}, "search": ["the learned potential PET-MAD, with D3's dispersion, relaxed 32 placings, and has a work of separation of 0.24 J/m² for this one", "CsAuCl₃ ends, before relaxing and in one cell of its face, in Cs, Cl at 0.4 Å, Au₂Cl₄ at 2.7 Å (the cut goes through a plane of Cs₂, and leaves it partly filled, with Cs)", "CdSe ends, before relaxing and in one cell of its face, in Cd₂Se₂, Cd₂Se₂ at 2.2 Å"], "other_endings": [], "bonding": "shortest distance across 2.78 Å (Cd–Cl, the film's atom first); contacts within 1.17 times their covalent radii and 0.7 Å of both atoms' shortest: Cd–Cl 1.9 per nm² at 2.78 Å, Se–Cs 3.7 per nm² at 3.40–3.83 Å, Cd–Cs 1.9 per nm² at 3.95 Å", "structure": {"cell_A": [[7.327, 0.0, 0.0], [0.0, 7.327, 0.0], [0.0, 0.0, 64.0]], "symbols": "Cs Cl Au Au Cl Cl Cl Cl Cl Cs Cs Cl Au Au Cl Cl Cl Cl Cl Cs Cs Cl Au Au Cl Cl Cl Cl Cl Cs Cs Cl Au Au Cl Cl Cl Cl Cl Cs Cs Cl Au Au Cl Cl Cl Cl Cl Cs Cd Cd Se Se Cd Cd Se Se Cd Cd Se Se Cd Cd Se Se Cd Cd Se Se Cd Cd Se Se Cd Cd Se Se Cd Cd Se Se Cd Cd Se Se Cd Cd Se Se Cd Cd Se Se", "substrate_atoms": 50, "positions_from_the_learned_potential_A": [[3.67, 7.32, 7.35], [0.0, 7.33, 7.13], [0.01, 7.33, 9.45], [3.67, 3.66, 9.58], [5.33, 5.32, 9.6], [2.01, 2.0, 9.59], [2.0, 5.32, 9.59], [5.33, 2.0, 9.59], [0.01, 7.32, 11.77], [0.0, 3.66, 12.24], [3.67, 7.32, 12.3], [3.66, 3.66, 12.65], [3.66, 3.66, 14.96], [0.0, 0.0, 14.96], [1.66, 1.66, 14.96], [5.66, 5.66, 14.96], [5.66, 1.66, 14.96], [1.66, 5.66, 14.96], [3.66, 3.66, 17.27], [3.66, 0.0, 17.65], [0.0, 3.66, 17.65], [7.33, 7.33, 18.04], [0.0, 0.0, 20.35], [3.66, 3.66, 20.35], [5.33, 5.33, 20.35], [2.0, 2.0, 20.35], [2.0, 5.33, 20.35], [5.33, 2.0, 20.35], [0.0, 0.0, 22.66], [0.0, 3.66, 23.04], [3.66, 0.0, 23.04], [3.66, 3.66, 23.42], [3.66, 3.66, 25.74], [0.0, 0.0, 25.74], [1.66, 1.66, 25.74], [5.66, 5.66, 25.74], [5.66, 1.66, 25.74], [1.66, 5.66, 25.74], [3.66, 3.66, 28.05], [3.66, 0.02, 28.38], [0.03, 3.66, 28.44], [0.03, 0.04, 28.92], [7.31, 0.13, 31.23], [3.66, 3.7, 31.11], [5.36, 5.32, 30.93], [2.01, 2.03, 31.15], [1.96, 5.33, 31.05], [5.31, 2.04, 31.1], [7.23, 0.24, 33.58], [3.77, 7.11, 33.22], [3.66, 4.15, 56.18], [7.32, 2.54, 56.18], [6.07, 4.69, 56.87], [2.41, 2.0, 56.86], [3.27, 0.9, 54.64], [6.93, 5.8, 54.65], [5.98, 0.95, 54.56], [2.32, 5.74, 54.57], [3.29, 4.56, 52.39], [6.95, 2.13, 52.39], [5.97, 4.6, 52.45], [2.31, 2.1, 52.45], [3.26, 0.91, 50.28], [6.92, 5.78, 50.28], [5.94, 0.92, 50.28], [2.28, 5.77, 50.28], [3.26, 4.57, 48.13], [6.92, 2.12, 48.12], [5.94, 4.58, 48.12], [2.28, 2.11, 48.13], [3.26, 0.91, 45.97], [6.92, 5.78, 45.97], [5.94, 0.92, 45.97], [2.28, 5.77, 45.97], [3.26, 4.57, 43.82], [6.92, 2.12, 43.82], [5.94, 4.58, 43.82], [2.28, 2.11, 43.82], [3.26, 0.91, 41.67], [6.92, 5.78, 41.66], [5.94, 0.92, 41.66], [2.28, 5.77, 41.67], [3.3, 4.58, 39.56], [6.92, 2.1, 39.49], [5.97, 4.58, 39.48], [2.28, 2.14, 39.56], [3.3, 0.96, 37.42], [6.94, 5.69, 37.23], [5.98, 0.86, 37.35], [2.3, 5.83, 37.42], [3.69, 4.22, 35.92], [7.15, 2.26, 35.4], [6.05, 4.58, 35.04], [2.41, 2.14, 35.28]], "relaxed_positions_A": [[3.67, 7.32, 7.35], [0.0, 7.33, 7.13], [0.01, 7.33, 9.45], [3.67, 3.66, 9.58], [5.33, 5.32, 9.6], [2.01, 2.0, 9.59], [2.0, 5.32, 9.59], [5.33, 2.0, 9.59], [0.01, 7.32, 11.77], [0.0, 3.66, 12.24], [3.67, 7.32, 12.3], [3.66, 3.66, 12.65], [3.66, 3.66, 14.96], [0.0, 0.0, 14.96], [1.66, 1.66, 14.96], [5.66, 5.66, 14.96], [5.66, 1.66, 14.96], [1.66, 5.66, 14.96], [3.66, 3.66, 17.27], [3.66, 0.0, 17.65], [0.0, 3.66, 17.65], [7.33, 7.33, 18.04], [0.0, 0.0, 20.35], [3.66, 3.66, 20.35], [5.33, 5.33, 20.35], [2.0, 2.0, 20.35], [2.0, 5.33, 20.35], [5.33, 2.0, 20.35], [0.0, 0.0, 22.66], [0.0, 3.66, 23.04], [3.66, 0.0, 23.04], [3.66, 3.66, 23.42], [3.66, 3.66, 25.74], [0.0, 0.0, 25.74], [1.66, 1.66, 25.74], [5.66, 5.66, 25.74], [5.66, 1.66, 25.74], [1.66, 5.66, 25.74], [3.66, 3.66, 28.05], [3.66, 0.02, 28.39], [0.02, 3.66, 28.44], [0.03, 0.03, 28.91], [7.31, 0.13, 31.23], [3.66, 3.69, 31.09], [5.34, 5.31, 30.92], [2.02, 2.04, 31.15], [1.98, 5.32, 31.04], [5.31, 2.05, 31.1], [7.24, 0.22, 33.56], [3.78, 7.1, 33.26], [3.65, 4.15, 56.18], [7.31, 2.54, 56.18], [6.07, 4.69, 56.87], [2.4, 2.0, 56.86], [3.26, 0.9, 54.64], [6.92, 5.8, 54.65], [5.97, 0.95, 54.56], [2.31, 5.74, 54.57], [3.28, 4.56, 52.39], [6.94, 2.13, 52.39], [5.96, 4.6, 52.45], [2.3, 2.1, 52.45], [3.25, 0.91, 50.28], [6.91, 5.78, 50.28], [5.93, 0.92, 50.28], [2.27, 5.77, 50.28], [3.25, 4.57, 48.13], [6.91, 2.12, 48.12], [5.93, 4.58, 48.12], [2.27, 2.11, 48.13], [3.25, 0.91, 45.97], [6.91, 5.78, 45.97], [5.93, 0.92, 45.97], [2.27, 5.77, 45.97], [3.25, 4.57, 43.82], [6.91, 2.12, 43.82], [5.93, 4.58, 43.82], [2.27, 2.11, 43.82], [3.25, 0.91, 41.67], [6.91, 5.78, 41.66], [5.93, 0.92, 41.66], [2.27, 5.77, 41.67], [3.3, 4.59, 39.57], [6.92, 2.09, 39.5], [5.97, 4.58, 39.48], [2.27, 2.14, 39.55], [3.29, 0.97, 37.41], [6.94, 5.69, 37.23], [5.98, 0.86, 37.34], [2.3, 5.84, 37.43], [3.7, 4.22, 35.96], [7.15, 2.27, 35.43], [6.05, 4.58, 35.03], [2.41, 2.16, 35.25]], "largest_force_eV_per_A": 0.039}, "notes_on_the_results": {"warnings": ["CsAuCl₃'s bare levels, and so the dipole, are those of its partly filled plane, and may be far from a real surface's. So may the line-up, where the crystals hardly bond."]}, "run_times": ["structure search with the learned potential PET-MAD and D3 (94 atoms): 242 s on 16 vCPUs (AMD EPYC).", "r²SCAN+rVV10 potentials and edges of a bulk crystal in our DFT code, 2 runs (4 to 10 atoms): 6 to 8 s each on 16 vCPUs (AMD EPYC).", "HSE06 band edges of a bulk crystal in our DFT code, 2 runs (4 to 10 atoms): 12 to 26 s each on 16 vCPUs (AMD EPYC, Intel Xeon).", "r²SCAN+rVV10 relaxation of a slab in our DFT code, 3 runs (44 to 94 atoms): 20 to 137 s each on 16 vCPUs (AMD EPYC).", "r²SCAN+rVV10 single point of a slab in our DFT code, 3 runs (44 to 94 atoms): 42 to 165 s each on 16 vCPUs (AMD EPYC)."]}